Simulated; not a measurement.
{"formula": "CsCe2S4", "space_group": "Pnma", "property": "magnetic ground state among collinear orders", "method": {"name": "r²SCAN+rVV10", "program": "dft", "known_error": "On compounds of Ce, Yb and the actinides in our tests, it told rightly whether a magnet has a net moment or is an antiferromagnet in 29 of 41, and gave moments to 30 of 43 that have no magnetic order. Its competing phases and elements may have used any of our builds. Put on one zero, their energies agreed within 0.13 meV per atom in nine of ten, but about one magnetic run in fifty ended in another state."}, "notes": ["The moments are spins alone, and a site's is that within a sphere whose radius is about 0.4 of its atom's shortest bond.", "A label such as Ce1 counts that element's sites, in the structure's order.", "r²SCAN leaves the 4f electron of trivalent Ce at the Fermi level, which can make an insulator a metal. A partly filled 4f shell has several states in r²SCAN, and a calculation can end in one that is up to 0.1 eV per atom above the lowest.", "r²SCAN+rVV10 can give a metal moments that are too large, or that the real one lacks, and can choose the wrong order.", "The moment on Ce is the spin alone, without the orbital moment, which opposes the spin and is usually larger."], "caution": "Some of these results are doubtful; see the notes after them.", "values": {"magnetic_order": "antiferromagnetic", "kind_of_order_is_decided_in_this_method": true, "net_moment_μB_per_formula_unit": 0.0, "site_moments_μB": {"Ce1": [0.59, -0.59], "Ce2": [0.54, -0.54]}, "list_of_orders": [{"order": "the ground state's order (spins opposed in all of the Ce1–Ce1 pairs at 4.19 Å, half of the Ce1–Ce2 pairs at 5.14 Å, none at 7.17 Å, all at 7.42 Å and none at 7.49 Å)", "energy_meV_per_magnetic_atom": -43}, {"order": "spins opposed in all of the Ce1–Ce1 pairs at 4.19 Å, half of the Ce1–Ce2 pairs at 5.14 Å, none at 7.17 Å, none at 7.42 Å and none at 7.49 Å", "energy_meV_per_magnetic_atom": -43}, {"order": "spins opposed in all of the Ce1–Ce1 pairs at 4.19 Å, half of the Ce1–Ce2 pairs at 5.14 Å, all at 7.17 Å, all at 7.42 Å and none at 7.49 Å", "energy_meV_per_magnetic_atom": -43}, {"order": "parallel spins", "energy_meV_per_magnetic_atom": 0}]}, "structure": {"cell": {"a": 12.938, "b": 4.188, "c": 14.911}, "sites": [["Cs", "4c", 0.2458, 0.25, 0.1582], ["Ce", "4c", 0.0723, 0.25, 0.3926], ["Ce", "4c", 0.0754, 0.25, 0.8951], ["S", "4c", 0.0646, 0.25, 0.576], ["S", "4c", 0.2894, 0.25, 0.8556], ["S", "4c", 0.3884, 0.25, 0.5134], ["S", "4c", 0.4817, 0.25, 0.2824]], "relaxed_in": "r²SCAN+rVV10", "starting_structure": "a guess, made by putting other elements into another crystal's structure, and relaxing or resizing it with learned potentials"}, "ground_state": {"method": "r²SCAN+rVV10", "program": "dft", "energy_above_hull_meV_per_atom": 16}, "notes_on_the_results": {"notes": ["By their coarse meshes of k-points, the list's energies can be several meV off.", "Spins are opposed in all of the Ce1–Ce1 pairs at 4.19 Å and in all of the Ce2–Ce2 pairs at 4.19 Å.", "This is the lowest state found from 46 collinear starts. The list's distances and energies, per Ce, are from rougher runs with fewer k-points, on the structure relaxed from parallel spins. With the full k-points, and relaxed only where that promised a gain, this state lies 16.1 meV per Ce below parallel spins. Relaxing this order promised next to no gain, so its structure is the one to which the parallel start relaxed. The list leaves out further states, from −43 up.", "The ground state's Fermi level lies less than 0.1 eV above a gap of about 1.0 eV, with 8 electrons between them for every 56 atoms, and less than 0.1 eV below a gap of about 0.6 eV, with 8 holes between them for every 56 atoms."]}}